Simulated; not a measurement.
{"series": "Selective deposition: GaCl₃ [gallium trichloride] on a layer of each inhibitor on amorphous HfO₂ with 6.7 OH per nm²", "what_changes": "the inhibitor", "about": "These values are gathered from the members' own records, and the series may have further members that aren't given here. A pair of members is compared in the methods that have both. The methods disagree on it if two put it in opposite orders, each by more than any stated margin, and it's otherwise too close to tell if one is within that margin. Signs are counted likewise. A percentage is null where the mean size is within the margin. Agreement between methods doesn't show that they're right.", "quantities": [{"quantity": "the whole precursor's adsorption energy on the full layer, in eV", "methods_and_checks": ["Plane-wave PAW DFT on slabs in the DFT code. Learned potentials proposed the structures, r²SCAN+rVV10 converged them, and any other method is a single point on those. Energies have no zero-point terms. Each member has the fastest of its searched reactions, by transition-state theory at 250 °C and 10 Pa, so the sort can change along the series. A product can fall back until its by-product leaves, or until a further step uses it up, which is assumed to take a second. An H atom that splits off an arriving molecule on a metal is assumed not to return. The layer is one packing in a small periodic cell, on an ideal slab, and a missing molecule repeats in every cell. A real layer has a range of gaps, and boundaries and dirt, and can spread aside to make room. A co-reactant can also change it, as by hydrolysing a silane's remaining ligands. So these numbers don't say whether a real film grows. No barrier in a layer has been checked against a measurement. Forty cases on layers were searched again, from another seed and with twice the effort. In r²SCAN+rVV10, 76 bound states moved by 0.06 eV on average (5% of the binding), and three were lower by 0.2 to 0.9 eV. 126 reactions' tops moved by 0.15 eV (13% of their mean distance from the gas's level): 12 were lower by 0.2 to 1.3 eV, and 14 higher by 0.2 to 1.0. So the fastest rate at 250 °C moved over a hundredfold on 17 of 75 faces. Both searches share their potentials and their rules for sites, and can miss the same path. These are calculated steps on ideal slabs, and no forecast of whether or where a film grows, even where the methods agree. A rule that we built on such steps called 22 of 50 published cases of selective deposition rightly (44%), where always saying “no selectivity” gets 25."], "members": [{"member": "BuSH [butanethiol]", "r²SCAN+rVV10": -1.79, "rev-vdW-DF2": -1.54, "optB88-vdW": -1.74, "HSE06-D3(BJ)": -1.89, "ωB97M-V": -1.82}, {"member": "aniline", "r²SCAN+rVV10": -1.14, "rev-vdW-DF2": -0.96, "optB88-vdW": -1.08, "HSE06-D3(BJ)": -1.14, "ωB97M-V": -1.11}]}, {"quantity": "the energy of the fastest reaction's top on the full layer, from the reactants, in eV", "methods_and_checks": ["Plane-wave PAW DFT on slabs in the DFT code. Learned potentials proposed the structures, r²SCAN+rVV10 converged them, and any other method is a single point on those. Energies have no zero-point terms. Each member has the fastest of its searched reactions, by transition-state theory at 250 °C and 10 Pa, so the sort can change along the series. A product can fall back until its by-product leaves, or until a further step uses it up, which is assumed to take a second. An H atom that splits off an arriving molecule on a metal is assumed not to return. The layer is one packing in a small periodic cell, on an ideal slab, and a missing molecule repeats in every cell. A real layer has a range of gaps, and boundaries and dirt, and can spread aside to make room. A co-reactant can also change it, as by hydrolysing a silane's remaining ligands. So these numbers don't say whether a real film grows. No barrier in a layer has been checked against a measurement. Forty cases on layers were searched again, from another seed and with twice the effort. In r²SCAN+rVV10, 76 bound states moved by 0.06 eV on average (5% of the binding), and three were lower by 0.2 to 0.9 eV. 126 reactions' tops moved by 0.15 eV (13% of their mean distance from the gas's level): 12 were lower by 0.2 to 1.3 eV, and 14 higher by 0.2 to 1.0. So the fastest rate at 250 °C moved over a hundredfold on 17 of 75 faces. Both searches share their potentials and their rules for sites, and can miss the same path. These are calculated steps on ideal slabs, and no forecast of whether or where a film grows, even where the methods agree. A rule that we built on such steps called 22 of 50 published cases of selective deposition rightly (44%), where always saying “no selectivity” gets 25."], "members": [{"member": "BuSH [butanethiol]", "note": "[C₄H₉S]* + GaCl₃ → Cl* + [C₄H₉S]GaCl₂, where the inhibitor's group is in square brackets. It rises to its products. "}, {"member": "aniline", "note": "[C₆H₆N]* + GaCl₃ → Cl* + [C₆H₆N]GaCl₂, where the inhibitor's group is in square brackets. Its top is a constrained structure, and no saddle. Somewhere on its path other bonds changed too, or an inhibitor was pushed up.", "r²SCAN+rVV10": -0.15, "rev-vdW-DF2": 0.02, "optB88-vdW": -0.18, "HSE06-D3(BJ)": -0.15, "ωB97M-V": -0.21}]}, {"quantity": "the whole precursor's adsorption energy on the layer with one molecule missing, in eV", "methods_and_checks": ["Plane-wave PAW DFT on slabs in the DFT code. Learned potentials proposed the structures, r²SCAN+rVV10 converged them, and any other method is a single point on those. Energies have no zero-point terms. Each member has the fastest of its searched reactions, by transition-state theory at 250 °C and 10 Pa, so the sort can change along the series. A product can fall back until its by-product leaves, or until a further step uses it up, which is assumed to take a second. An H atom that splits off an arriving molecule on a metal is assumed not to return. The layer is one packing in a small periodic cell, on an ideal slab, and a missing molecule repeats in every cell. A real layer has a range of gaps, and boundaries and dirt, and can spread aside to make room. A co-reactant can also change it, as by hydrolysing a silane's remaining ligands. So these numbers don't say whether a real film grows. No barrier in a layer has been checked against a measurement. Forty cases on layers were searched again, from another seed and with twice the effort. In r²SCAN+rVV10, 76 bound states moved by 0.06 eV on average (5% of the binding), and three were lower by 0.2 to 0.9 eV. 126 reactions' tops moved by 0.15 eV (13% of their mean distance from the gas's level): 12 were lower by 0.2 to 1.3 eV, and 14 higher by 0.2 to 1.0. So the fastest rate at 250 °C moved over a hundredfold on 17 of 75 faces. Both searches share their potentials and their rules for sites, and can miss the same path. These are calculated steps on ideal slabs, and no forecast of whether or where a film grows, even where the methods agree. A rule that we built on such steps called 22 of 50 published cases of selective deposition rightly (44%), where always saying “no selectivity” gets 25."], "members": [{"member": "BuSH [butanethiol]", "r²SCAN+rVV10": -1.96, "rev-vdW-DF2": -1.72, "optB88-vdW": -1.86, "HSE06-D3(BJ)": -2.06, "ωB97M-V": -2.0}, {"member": "aniline", "r²SCAN+rVV10": -1.19, "rev-vdW-DF2": -1.0, "optB88-vdW": -1.19, "HSE06-D3(BJ)": -1.22, "ωB97M-V": -1.17}]}, {"quantity": "the energy of the fastest reaction's top on the layer with one molecule missing, from the reactants, in eV", "methods_and_checks": ["Plane-wave PAW DFT on slabs in the DFT code. Learned potentials proposed the structures, r²SCAN+rVV10 converged them, and any other method is a single point on those. Energies have no zero-point terms. Each member has the fastest of its searched reactions, by transition-state theory at 250 °C and 10 Pa, so the sort can change along the series. A product can fall back until its by-product leaves, or until a further step uses it up, which is assumed to take a second. An H atom that splits off an arriving molecule on a metal is assumed not to return. The layer is one packing in a small periodic cell, on an ideal slab, and a missing molecule repeats in every cell. A real layer has a range of gaps, and boundaries and dirt, and can spread aside to make room. A co-reactant can also change it, as by hydrolysing a silane's remaining ligands. So these numbers don't say whether a real film grows. No barrier in a layer has been checked against a measurement. Forty cases on layers were searched again, from another seed and with twice the effort. In r²SCAN+rVV10, 76 bound states moved by 0.06 eV on average (5% of the binding), and three were lower by 0.2 to 0.9 eV. 126 reactions' tops moved by 0.15 eV (13% of their mean distance from the gas's level): 12 were lower by 0.2 to 1.3 eV, and 14 higher by 0.2 to 1.0. So the fastest rate at 250 °C moved over a hundredfold on 17 of 75 faces. Both searches share their potentials and their rules for sites, and can miss the same path. These are calculated steps on ideal slabs, and no forecast of whether or where a film grows, even where the methods agree. A rule that we built on such steps called 22 of 50 published cases of selective deposition rightly (44%), where always saying “no selectivity” gets 25."], "members": [{"member": "BuSH [butanethiol]", "note": "O–H* + GaCl₃ → O–GaCl₂* + HCl. Its top is a constrained structure, and no saddle. The path was still rising at its top, so the true one may be higher, unless that rise was only the springs' strain. Somewhere on its path other bonds changed too, or an inhibitor was pushed up.", "r²SCAN+rVV10": -0.72, "rev-vdW-DF2": -0.57, "optB88-vdW": -0.69, "HSE06-D3(BJ)": -0.73, "ωB97M-V": -0.61}, {"member": "aniline", "note": "O–H* + GaCl₃ → O–GaCl₂* + HCl. Somewhere on its path other bonds changed too, or an inhibitor was pushed up.", "r²SCAN+rVV10": -0.61, "rev-vdW-DF2": -0.28, "optB88-vdW": -0.52, "HSE06-D3(BJ)": -0.64, "ωB97M-V": -0.64}]}]}